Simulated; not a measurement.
{"reaction": "WH(O)F3 + AlH3 → WH2(O)F2 + AlH2F", "what": "Exchange of ligands in the gas: F on W changes places with H on the Al of AlH3.", "about": "One reaction of two uncharged molecules in the gas. The first is a precursor for atomic layer or chemical vapour deposition, a fragment of one or the product of its earlier exchanges, and the other a co-reactant, etchant, by-product or radical that it may meet. Such reactions run where doses overlap, and are only analogues of those on a surface. The reaction was listed by rule, so the same pair may react faster in another way, and its molecules may never have been made. Each is taken as a monomer, though some, such as BH3 and many of Al's, dimerise. Formulas show which atoms are joined, and no multiple bonds.", "method": {"program": "PySCF 2.15.1, in Gaussian basis sets with density fitting. Elements beyond Kr have scalar-relativistic core potentials, and lighter ones no relativity.", "search": "The learned potential OrbMol-v2 searched each molecule's shapes, conformers and spins. It sought the path from random guesses with the bonds half made, and by drawing the free molecules together, and followed each saddle down on both sides. Isomers of one complex are taken to interconvert freely.", "structures": "The lowest few forms of each molecule and the lowest path's saddles were relaxed in ωB97X-D3(BJ), in def2-TZVP with def2-SVP on C and H. So were that path's intermediates, and the reactants' complex and the deepest one where the potential binds them by over 34 kJ/mol, in one whole spin. That functional also gave the harmonic vibrations (by finite differences), the dipoles, the Mayer bond orders and the Hirshfeld charges, whose free atoms are spherical, spin-restricted Hartree–Fock ones. A structure that is marked as repeated is ωB97X-V's instead, as are its vibrations.", "energies": "Single points on those structures in def2-TZVPD, with no counterpoise correction. ωB97M-V is the main method, and each molecule has the spin that is lowest in it. Open shells are unrestricted, and so is a singlet saddle, pair's complex or molecule with a partly filled d shell, where ωB97X-D3(BJ) finds that lower. Those states were tested for stability only in that functional, from which the others start. The d⁰ molecules of Cr, Ru and Os were tested too, unless a doubt says otherwise, but are taken as open shells only where all four functionals prefer that by 8 kJ/mol or more, since exact exchange favours it. Other singlet molecules are restricted and untested. r²SCAN has no exact exchange, and usually puts barriers too low. Spin–orbit coupling is left out, but for the levels of free O, OH and halogen atoms, which are from separate first-order PBE0 runs in our DFT code.", "CCSD(T)": "On restricted Hartree–Fock orbitals with a frozen core, in def2-TZVPP, plus MP2's change on going to def2-QZVPP. It isn't extrapolated to a complete basis. Transition metals' outer s and p shells, and the d shells of Ga to Br and In to I, are correlated in these valence bases with no counterpoise correction, which overbinds their saddles and complexes (by up to 26 kJ/mol, or 39%, in a few tests in MP2).", "thermal_terms": "Ideal gases at 1 bar, of rigid rotors with unscaled harmonic vibrations, each in one conformer. The entropy of modes under about 100 cm⁻¹ is damped by Grimme's formula. All the methods share these terms.", "rates": "Transition-state theory from the free reactants over each saddle, with Eckart's tunnelling. That is in series with their meeting, as hard spheres 5 Å across, and with the products' parting, by detailed balance with such a meeting (or for a single product, with its falling apart at kT/h). They're forward rates, in the limit of high pressure, with any complex in a steady state. An error of 10 kJ/mol changes one eightfold at 300 °C. The shared entropies' error can be tenfold too, and isn't in the spread."}, "known_errors": ["Against measurements on small molecules, ωB97M-V missed three of our five marks. Its reaction enthalpies are off by 7 kJ/mol on average (8%) in 27 cases with no transition metal, which passed, and by 20 (24%) in 14 with one, which missed. Its 16 rates of abstraction are off threefold on average, which passed. Its 12 other rates are off twentyfold, and their changes between like cases by 106%, which missed. The worst are its only two of transition metals: Ti(NMe2)4 with NH3 is ten million times too slow, for no known reason, and Fe(CO)4 with H2, which changes spin, 20,000 times too fast. Its 20 activation energies are off by 7 kJ/mol (42%), which missed. In that order CCSD(T), which lacks that Ti case, is off by 6%, 16%, elevenfold, eightfold and 21%. Four more cases have no calculated rate. Nearly all the rates are of silanes and germanes, and none is of Mo, W, Ru, Rh or Ir, nor of an exchange between centres, a silylation, an addition to an oxo or a transfer of O.", "In 47 random cases with a rate, most of them small, a separate search from other random starts gave one over ten times higher in 1 (2%), by 300,000 times, and over ten times lower in 2.", "DFT refines only the potential's lowest saddle for a stage, unless that fails. "], "molecules": {"WH(O)F3": {"spin": "singlet", "reacting_bonds": ["W–F 1.85 Å, order 1.03"], "charges_e": ["W +0.90"], "dipole_D": 0.6, "symmetry_number": 1}, "AlH3": {"spin": "singlet", "reacting_bonds": ["Al–H 1.59 Å, order 0.95"], "charges_e": ["Al +0.49"], "dipole_D": 0.0, "symmetry_number": 6}, "WH2(O)F2": {"spin": "singlet", "reacting_bonds": ["W–H 1.69 Å, order 0.95"], "charges_e": ["W +0.80"], "dipole_D": 0.5, "symmetry_number": 1}, "AlH2F": {"spin": "singlet", "reacting_bonds": ["Al–F 1.66 Å, order 1.08"], "charges_e": ["Al +0.61"], "dipole_D": 1.37, "symmetry_number": 2}}, "reaction_enthalpy_at_298_K_kJ_mol": {"ωB97M-V": -73.6, "PW6B95-D3(BJ)": -71.0, "PBE0-D3(BJ)": -69.2, "r²SCAN-D4": -58.7, "CCSD(T)": -79.2, "range": "20.5 kJ/mol, 29% of their mean size", "signs": "agree"}, "of_which_zero_point_kJ_mol": 5.7, "reaction_entropy_at_298_K_J_mol_K": 17.8, "ωB97M-V_reaction_free_energy_at_1_bar_kJ_mol": {"100 °C": -80.2, "200 °C": -81.8, "300 °C": -83.4, "400 °C": -84.9}, "paths": [{"whole_spin": "singlet", "tries": 64, "path": "The lowest found. A lower one may exist.", "stages": [{"repeated": "So it was repeated in ωB97X-V, which gave any structure and vibrations here.", "saddle_between": "the reactants' complex and the products' complex, by descents in DFT", "imaginary_mode_cm-1": "88i", "enthalpy_over_the_free_reactants_at_298_K_kJ_mol": {"ωB97M-V": -86.9, "PW6B95-D3(BJ)": -84.9, "PBE0-D3(BJ)": -83.5, "r²SCAN-D4": -84.9, "CCSD(T)": -79.8, "range": "7.1 kJ/mol, 8% of their mean size", "signs": "agree"}, "of_which_zero_point_kJ_mol": 11.4, "entropy_at_298_K_J_mol_K": -148.3, "parting": ["W–F 1.90 Å, order 0.92", "Al–H 2.73 Å, order 0.03"], "forming": ["W–H 1.71 Å, order 0.92", "Al–F 3.39 Å, order 0.00"], "other_bonds_between_the_two": ["O–Al 1.76 Å, order 0.87"], "charge_on_the_first_reactants_atoms_e": -0.26, "structure_Å": "W 0.00 0.00 0.00; F -1.39 -1.02 0.76; F -0.53 -0.58 -1.68; F 1.76 -0.38 -0.59; H -1.23 1.15 -0.08; O 0.60 0.62 1.59; Al 1.62 2.04 1.78; H 0.46 1.51 -0.64; H 3.17 1.77 1.76; H 0.85 3.38 2.03"}]}], "rates": {"°C": [100, 200, 300, 400], "log10_rate_constant_cm3_per_molecule_and_s": {"ωB97M-V": [-9.4, -9.3, -9.3, -9.2], "PW6B95-D3(BJ)": [-9.4, -9.3, -9.3, -9.2], "PBE0-D3(BJ)": [-9.4, -9.3, -9.3, -9.2], "r²SCAN-D4": [-9.4, -9.3, -9.3, -9.2], "CCSD(T)": [-9.4, -9.3, -9.3, -9.3], "range": [0.0, 0.0, 0.0, 0.1]}, "ωB97M-V_log10_chance_per_collision": [0.0, 0.0, 0.0, 0.0], "ωB97M-V_limited_at_300_°C_by": "the reactants' meeting, so this is only a ceiling, and the need to line up can make the real rate far lower", "ωB97M-V_tunnelling_factor_at_the_highest_saddle": [1.0, 1.0, 1.0, 1.0]}, "doubts": ["Some of these results are doubtful; see the notes after them."], "notes_on_the_results": {"doubts": ["Its highest saddle lies below the free reactants in electronic energy, where transition-state theory overstates the rate.", "At 100 °C and 1 bar a complex's free energy in ωB97M-V is 99 kJ/mol under both the free reactants' and the products'. So once collisions have cooled it the pair can be held there, and the products may come far more slowly than this rate, which counts only free reactants."]}, "run_times": ["search over shapes, conformers and spins, with the learned potential OrbMol-v2, 4 runs (4 to 6 atoms): 10 to 19 s each on 4 vCPUs (AMD EPYC, Intel Xeon).", "ωB97X-D3(BJ) relaxations and vibrations, and single points in four functionals, in PySCF, 3 runs (6 atoms): 139 to 171 s each on 8 vCPUs (AMD EPYC, Intel Xeon).", "ωB97X-D3(BJ) relaxations and vibrations, and single points in four functionals, in PySCF, 2 runs (4 atoms): 15 to 22 s each on 4 vCPUs (AMD EPYC).", "search for a reaction's path, with the learned potential OrbMol-v2 (10 atoms): 268 s on 16 vCPUs (AMD EPYC).", "ωB97X-D3(BJ) single points along a path, and a saddle search from its top, in PySCF (10 atoms): 2,564 s on 8 vCPUs (Intel Xeon).", "ωB97X-V single points along a path, and a saddle search from its top, in PySCF (10 atoms): 3,709 s on 32 vCPUs (AMD EPYC).", "ωB97X-D3(BJ) relaxation of a complex, its vibrations, and single points in four functionals, in PySCF, 2 runs (10 atoms): 352 to 398 s each on 8 vCPUs (Intel Xeon).", "ωB97X-V relaxation of a complex, its vibrations, and single points in four functionals, in PySCF (10 atoms): 744 s on 32 vCPUs (Intel Xeon).", "CCSD(T) in a triple-zeta basis, and MP2 in that and a quadruple-zeta one, in PySCF (10 atoms): 1,135 s on 16 vCPUs (Intel Xeon).", "CCSD(T) in a triple-zeta basis, and MP2 in that and a quadruple-zeta one, in PySCF, 2 runs (6 atoms): 212 to 277 s each on 8 vCPUs (AMD EPYC).", "CCSD(T) in a triple-zeta basis, and MP2 in that and a quadruple-zeta one, in PySCF, 2 runs (4 atoms): 7 to 49 s each on 4 vCPUs (AMD EPYC).", "search for forms with the ligands in other places, with the learned potential OrbMol-v2 (6 atoms): 33 s on 4 vCPUs (AMD EPYC)."]}